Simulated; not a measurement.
{"material": "P-4m2 AlInP₂(100) [zincblende (110)] on Fm-3m K₂PtCl₆(110)", "family": "junctions of semiconductors and insulators", "design": {"substrate": "K2PtCl6", "film": "AlInP2", "fit": 1}, "method": "One abrupt interface between two stoichiometric slabs in vacuum, at 0 K, with the film strained to the substrate. Indices are on the axes of each space group's standard setting. Each crystal was relaxed beforehand in r²SCAN+rVV10 in VASP. The learned potential PET-MAD ranked its faces and endings, and with D3 chose the arrangement, and but for magnetic metals and some other magnets set the film's thinning and inner displacements and each slab's far face, which DFT holds as they are. r²SCAN+rVV10 in our DFT code (PAW, 480 eV, dipole correction) relaxed up to 6 Å on each side of the interface, and the same atoms of each slab alone, for up to three pairs of endings. The values are those of the pair with the highest work of separation less the cost of its two cuts, which is the potential's less what the bare slabs gain in DFT. Band edges are those of the unstrained bulk crystals in HSE06, plus any spin–orbit shift from r²SCAN in VASP, lined up by the atoms' potentials in each slab's middle, and followed to the interface along any field there.", "check_against_measurements": {"summary": "The valence offsets were compared with published measurements on 103 pairs, whatever face was measured, and the conduction offsets on 40, many of them derived from measured gaps. They were 0.91 and 0.93 eV off (root mean square). Half of the valence offsets were within 0.38 eV, but 19 missed by over 1 eV, and the worst by 3.9 eV. Sorted afterwards, those with a face that is said to be made neutral by a partly filled plane, or with a warning of a field, did no better than predicting no change, and those with a gap of over 6 eV were about 1.2 eV off. The work and the dipole are unchecked. About a fifth of the library was added after this comparison: most of its magnets, ordered alloys and semimetals, every crystal of over 24 atoms, and those with Pr, Nd or a noble gas.", "properties": {"valence offset": {"bar": "missed, with a mean error in a change of 0.92 eV, against a bar of 0.35 and 1.76 for predicting no change", "least_change_taken_as_resolved": "0.95 eV"}, "conduction offset": {"bar": "missed, with a mean error in a change of 0.70 eV, against a bar of 0.35 and 1.42 for predicting no change", "least_change_taken_as_resolved": "0.95 eV"}}}, "known_limit": "Our DFT code often warns that a k-mesh, which is shifted off Γ, lacks the crystal's symmetry. For 107 bulk crystals with that warning, the HSE06 gaps were within 0.1 eV of VASP's. Its effect on the slabs is untested.", "warnings": ["Under this face, AlInP₂'s ordered cell has planes with unlike shares of In and Al, where a random alloy's are alike. So its bare levels and the values belong to this ordering and ending, and needn't be the alloy's.", "AlInP₂ is a small ordered cell, which stands for a crystal whose mixed atoms are usually disordered. Its gap and band edges may differ from a random one's by a few tenths of an eV.", "Nothing tests how far the two crystals would react in time, or whether this interface could be grown. Other faces, endings or oxygen contents can give very different values."], "caution": "Some of these results are doubtful; see the notes after them.", "substrate": {"formula": "K2PtCl6", "space_group": "Fm-3m", "lattice_lengths_A": [9.662, 9.662, 9.662], "face": "(110)", "cells_in_the_ending": 1, "outer_planes_before_relaxing": "Cl₂, K₂PtCl₂ at 1.6 Å (the cut goes through a plane of Cl₄, and leaves it partly filled, with Cl₂)", "on_the_relaxed_bare_face": "each element's outermost atom lies at a depth of 0.0 Å for Cl, 1.6 Å for Pt and 1.8 Å for K", "hse06_gap_eV": 2.92, "r2scan_rvv10_gap_without_spin_orbit_coupling_eV": 1.95, "spin_orbit_coupling_included": true, "bare_ionisation_energy_eV": 8.01, "bare_electron_affinity_eV": 5.09}, "film": {"formula": "AlInP2", "space_group": "P-4m2", "lattice_lengths_A": [4.0, 4.0, 5.688], "face": "(100)", "cells_in_the_ending": 1, "outer_planes_before_relaxing": "AlP, InP at 2.0 Å", "on_the_relaxed_bare_face": "each element's outermost atom lies at a depth of 0.0 Å for P, 0.7 Å for Al and 2.2 Å for In", "note": "The lattice lengths are the unstrained crystal's, and the bare levels the strained film's.", "hse06_gap_eV": 2.19, "r2scan_rvv10_gap_without_spin_orbit_coupling_eV": 1.84, "spin_orbit_coupling_included": true, "bare_ionisation_energy_eV": 5.88, "bare_electron_affinity_eV": 3.69}, "fit": "3 cells of AlInP₂(100) on 1 of K₂PtCl₆(110), with [011] along [1-10], in 66.0 Å² and 114 atoms; the film is strained by −1.4% and −1.9% in the plane and +1.3% along its normal", "values": {"valence_offset_eV": 1.63, "conduction_offset_eV": 0.89, "work_of_separation_J_per_m2": 0.58, "shortest_distance_across_A": 2.11, "interface_dipole_eV": -0.51, "alignment": "staggered (type II), with the lower conduction edge in K₂PtCl₆ and the higher valence edge in AlInP₂"}, "standard_errors": {}, "definitions": {"valence_offset_eV": "The film's valence edge less the substrate's.", "conduction_offset_eV": "The film's conduction edge less the substrate's.", "work_of_separation_J_per_m2": "The energy to part the interface into two relaxed slabs, with the film still strained.", "shortest_distance_across_A": "The shortest distance between an atom of the substrate and one of the film.", "interface_dipole_eV": "How far joining raises the film's levels against the substrate's, from where a common vacuum level puts them."}, "search": ["the learned potential PET-MAD, with D3's dispersion, relaxed 32 placings of 2 pairs of endings, and has a work of separation of 0.59 J/m² for this one", "K₂PtCl₆ ends, before relaxing and in one cell of its face, in Cl₂, K₂PtCl₂ at 1.6 Å (the cut goes through a plane of Cl₄, and leaves it partly filled, with Cl₂)", "AlInP₂ ends, before relaxing and in one cell of its face, in AlP, InP at 2.0 Å", "AlInP₂'s indices are on its ordered cell's axes, and its (100) is the (110) face of its parent zincblende"], "other_endings": ["in the same DFT with AlInP₂ ending in InP, AlP at 2.0 Å, which ranks 0.32 J/m² behind: valence offset +1.10 eV, conduction offset +0.36 eV, dipole −1.21 eV and work of separation 0.26 J/m², with a bare ionisation energy of 5.70 eV for AlInP₂ and P–Cl nearest across (its joined cell's furthest atom, of Cl, moved 1.30 Å; less sure, for a rearranged joined cell)"], "bonding": "shortest distance across 2.11 Å (P–Cl, the film's atom first); contacts within 1.17 times their covalent radii and 0.7 Å of both atoms' shortest: P–Cl 1.5 per nm² at 2.11 Å, Al–Cl 3.0 per nm² at 2.26–2.27 Å, P–K 1.5 per nm² at 3.44 Å", "structure": {"cell_A": [[6.832, 0.0, 0.0], [0.0, 9.662, 0.0], [0.0, 0.0, 53.76]], "symbols": "Cl Cl K K Pt Cl Cl Cl Cl Cl Cl K K Pt Cl Cl Cl Cl Cl Cl K K Pt Cl Cl Cl Cl Cl Cl K K Pt Cl Cl Cl Cl Cl Cl K K Pt Cl Cl Cl Cl Cl Cl K K Pt Cl Cl Cl Cl In P Al P In P Al P In P Al P In P Al P In P Al P In P Al P In P Al P In P Al P In P Al P In P Al P In P Al P In P Al P In P Al P In P Al P In P Al P", "substrate_atoms": 54, "positions_from_the_learned_potential_A": [[1.74, 4.82, 6.65], [5.09, 4.83, 6.64], [0.0, 7.04, 8.42], [6.83, 2.62, 8.42], [3.42, 4.83, 8.26], [3.42, 2.5, 8.27], [3.41, 7.17, 8.26], [5.05, 4.84, 9.94], [1.79, 4.83, 9.94], [5.2, 9.66, 9.98], [1.63, 0.0, 9.98], [3.41, 2.42, 11.68], [3.42, 7.24, 11.68], [0.0, 0.0, 11.65], [0.0, 7.34, 11.68], [6.83, 2.33, 11.67], [1.65, 9.66, 13.3], [5.19, 9.66, 13.3], [1.77, 4.83, 13.43], [5.06, 4.83, 13.43], [0.0, 7.25, 15.07], [6.83, 2.42, 15.07], [3.42, 4.83, 15.07], [3.42, 2.5, 15.07], [3.42, 7.16, 15.07], [5.06, 4.83, 16.72], [1.77, 4.83, 16.72], [5.19, 9.66, 16.84], [1.65, 9.66, 16.84], [3.42, 2.42, 18.49], [3.42, 7.25, 18.49], [0.0, 0.0, 18.49], [0.0, 7.33, 18.49], [0.0, 2.33, 18.49], [1.65, 0.0, 20.13], [5.19, 0.0, 20.13], [1.77, 4.83, 20.26], [5.06, 4.83, 20.26], [6.83, 7.27, 21.74], [0.02, 2.3, 21.81], [3.41, 4.82, 21.9], [3.43, 2.48, 21.81], [3.43, 7.15, 21.92], [4.99, 4.83, 23.65], [1.66, 4.79, 23.5], [4.81, 9.46, 25.04], [1.36, 9.28, 23.81], [3.09, 2.28, 24.77], [2.99, 7.07, 25.08], [6.77, 0.23, 26.15], [6.75, 7.66, 27.02], [6.77, 2.36, 25.28], [1.97, 0.7, 27.26], [4.57, 2.47, 27.71], [4.21, 2.09, 46.53], [1.97, 1.26, 47.12], [1.12, 1.86, 44.99], [5.76, 1.0, 44.93], [4.54, 1.86, 42.88], [2.13, 1.15, 42.93], [1.14, 1.84, 40.88], [5.78, 0.98, 40.89], [4.56, 1.85, 38.86], [2.15, 1.13, 38.86], [1.14, 1.84, 36.83], [5.78, 0.98, 36.83], [4.56, 1.85, 34.81], [2.15, 1.13, 34.8], [1.15, 1.88, 32.8], [5.82, 0.95, 32.84], [4.56, 1.82, 30.86], [2.15, 1.11, 30.81], [1.14, 2.02, 28.89], [5.77, 1.05, 28.72], [6.49, 5.31, 46.53], [4.25, 4.48, 47.12], [3.4, 5.08, 44.99], [1.21, 4.22, 44.93], [6.82, 5.08, 42.88], [4.41, 4.37, 42.93], [3.41, 5.07, 40.88], [1.22, 4.2, 40.89], [0.0, 5.07, 38.86], [4.43, 4.36, 38.86], [3.41, 5.07, 36.83], [1.22, 4.2, 36.83], [0.0, 5.07, 34.81], [4.43, 4.36, 34.8], [3.4, 5.1, 32.82], [1.2, 4.25, 32.73], [0.05, 5.07, 30.58], [4.49, 4.33, 30.87], [3.16, 5.18, 29.16], [1.16, 4.3, 28.42], [1.93, 8.53, 46.53], [6.53, 7.7, 47.12], [5.68, 8.3, 44.99], [3.49, 7.44, 44.93], [2.26, 8.3, 42.88], [6.68, 7.59, 42.93], [5.69, 8.29, 40.88], [3.5, 7.42, 40.89], [2.28, 8.29, 38.86], [6.71, 7.58, 38.86], [5.69, 8.29, 36.83], [3.5, 7.42, 36.83], [2.28, 8.29, 34.81], [6.71, 7.58, 34.8], [5.68, 8.26, 32.78], [3.46, 7.46, 32.73], [2.3, 8.26, 30.59], [6.69, 7.62, 30.72], [5.48, 8.25, 28.78], [3.37, 7.37, 28.46]], "relaxed_positions_A": [[1.74, 4.82, 6.65], [5.09, 4.83, 6.64], [0.0, 7.04, 8.42], [6.83, 2.62, 8.42], [3.42, 4.83, 8.26], [3.42, 2.5, 8.27], [3.41, 7.17, 8.26], [5.05, 4.84, 9.94], [1.79, 4.83, 9.94], [5.2, 9.66, 9.98], [1.63, 0.0, 9.98], [3.41, 2.42, 11.68], [3.42, 7.24, 11.68], [0.0, 0.0, 11.65], [0.0, 7.34, 11.68], [6.83, 2.33, 11.67], [1.65, 9.66, 13.3], [5.19, 9.66, 13.3], [1.77, 4.83, 13.43], [5.06, 4.83, 13.43], [0.0, 7.25, 15.07], [6.83, 2.42, 15.07], [3.42, 4.83, 15.07], [3.42, 2.5, 15.07], [3.42, 7.16, 15.07], [5.06, 4.83, 16.72], [1.77, 4.83, 16.72], [5.19, 9.66, 16.84], [1.65, 9.66, 16.84], [3.42, 2.42, 18.49], [3.42, 7.25, 18.49], [0.0, 0.0, 18.49], [0.0, 7.33, 18.49], [0.0, 2.33, 18.49], [1.65, 0.0, 20.13], [5.19, 0.0, 20.13], [1.77, 4.83, 20.26], [5.06, 4.83, 20.26], [6.84, 7.3, 21.82], [0.06, 2.22, 21.92], [3.42, 4.82, 21.89], [3.44, 2.48, 21.8], [3.41, 7.14, 21.91], [5.02, 4.84, 23.6], [1.71, 4.78, 23.51], [4.98, 9.34, 24.71], [1.62, 9.41, 23.52], [3.17, 2.17, 24.78], [2.9, 7.19, 25.09], [6.77, 0.2, 26.02], [6.7, 7.71, 27.01], [6.78, 2.31, 25.15], [1.86, 0.73, 27.26], [4.61, 2.34, 27.72], [4.18, 2.12, 46.63], [1.94, 1.29, 47.21], [1.09, 1.89, 45.08], [5.73, 1.03, 45.02], [4.51, 1.89, 42.97], [2.1, 1.18, 43.02], [1.1, 1.87, 40.98], [5.75, 1.01, 40.98], [4.53, 1.88, 38.95], [2.12, 1.16, 38.95], [1.1, 1.87, 36.92], [5.75, 1.01, 36.93], [4.53, 1.88, 34.9], [2.12, 1.16, 34.9], [1.1, 1.9, 32.89], [5.77, 0.98, 32.93], [4.47, 1.89, 31.02], [2.1, 1.13, 30.89], [1.09, 2.03, 28.96], [5.72, 1.06, 28.98], [6.46, 5.34, 46.63], [4.22, 4.51, 47.21], [3.37, 5.11, 45.08], [1.18, 4.25, 45.02], [6.78, 5.11, 42.97], [4.37, 4.4, 43.02], [3.38, 5.1, 40.98], [1.19, 4.23, 40.98], [-0.03, 5.1, 38.95], [4.4, 4.39, 38.95], [3.38, 5.1, 36.92], [1.19, 4.23, 36.93], [-0.03, 5.1, 34.9], [4.4, 4.39, 34.9], [3.37, 5.14, 32.91], [1.16, 4.27, 32.81], [0.03, 5.1, 30.65], [4.44, 4.39, 30.93], [3.11, 5.21, 29.21], [1.11, 4.31, 28.47], [1.9, 8.56, 46.63], [6.5, 7.73, 47.21], [5.65, 8.33, 45.08], [3.45, 7.47, 45.02], [2.23, 8.33, 42.97], [6.65, 7.62, 43.02], [5.66, 8.32, 40.98], [3.47, 7.45, 40.98], [2.25, 8.32, 38.95], [6.67, 7.61, 38.95], [5.66, 8.32, 36.92], [3.47, 7.45, 36.93], [2.25, 8.32, 34.9], [6.67, 7.61, 34.9], [5.66, 8.28, 32.86], [3.43, 7.49, 32.81], [2.29, 8.27, 30.65], [6.67, 7.64, 30.79], [5.48, 8.28, 28.83], [3.36, 7.4, 28.5]], "largest_force_eV_per_A": 0.045}, "notes_on_the_results": {"warnings": ["K₂PtCl₆'s bare levels, and so the dipole, are those of its partly filled plane, and may be far from a real surface's. So may the line-up, where the crystals hardly bond.", "The joined cell has rearranged, moving an atom of Cl in K₂PtCl₆ by 2.5 Å, and another search could end elsewhere.", "The crystals have begun to react or mix, and the values include that. These atoms have lost at least half of their shortest bonds to their own crystal, and are bonded to the other: 1 Cl of K₂PtCl₆ (from Pt to P)."]}, "run_times": ["structure search with the learned potential PET-MAD and D3 (114 atoms): 212 s on 16 vCPUs (Intel Xeon).", "r²SCAN+rVV10 potentials and edges of a bulk crystal in our DFT code, 2 runs (4 to 9 atoms): 5 to 11 s each on 16 vCPUs (AMD EPYC).", "HSE06 band edges of a bulk crystal in our DFT code, 2 runs (4 to 9 atoms): 7 to 14 s each on 16 vCPUs (AMD EPYC).", "r²SCAN+rVV10 relaxation of a slab in our DFT code, 5 runs (54 to 114 atoms): 28 to 660 s each on 16 vCPUs (Intel Xeon).", "r²SCAN+rVV10 single point of a slab in our DFT code, 5 runs (54 to 114 atoms): 24 to 123 s each on 16 vCPUs (Intel Xeon)."]}